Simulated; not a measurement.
{"series": "Core-level shifts of the host's atoms around a guest on a site of O in bixbyite In₂O₃", "what_changes": "the guest and the charge, and with them at times the shape or the kind of site", "about": "These values are gathered from the members' own records, and the series may have further members that aren't given here. A pair of members is compared in the methods that have both. The methods disagree on it if two put it in opposite orders, each by more than any stated margin, and it's otherwise too close to tell if one is within that margin. Signs are counted likewise. A percentage is null where the mean size is within the margin. Agreement between methods doesn't show that they're right.", "quantities": [{"quantity": "the In 3d shift of the defect's own In, or else of the one whose bonds it changes most, or if our count of bonds finds none, of the one within 5.5 Å that has the largest initial-state shift, against its own site in the perfect crystal (or, if it's on none, the mean of the sites), in eV", "methods_and_checks": ["Each is a ΔSCF shift in VASP, with a whole core hole, on r²SCAN's structure in a cell of 160 sites, and is positive for a higher binding energy. A small v is a vacancy. This method missed its lab check: r²SCAN's shifts of hosts' atoms were a mean 56% off those measured for the same bonds at surfaces, at interfaces and in films, mostly too large at charged defects and too small at neutral ones, and its shifts of guests were 89% off. That of Si–H in silicon had the wrong sign, and no metal's line was checked."], "members": [{"member": "As_O(+1)", "note": "The In is on or near a site of its own, 2.4 Å from the nearest part of the defect, and has 4 O at 2.08 to 2.18 Å and 1 As at 2.40 Å.", "r²SCAN": 0.34, "HSE06": 0.34, "PBEsol": 0.34}, {"member": "Br_O(+1)", "note": "The In is on or near a site of its own, 2.6 Å from the nearest part of the defect, and has 5 O at 2.06 to 2.22 Å and 1 Br at 2.57 Å.", "r²SCAN": 0.74, "HSE06": 0.75, "PBEsol": 0.7}, {"member": "Br_O(+3)", "note": "The In is on or near a site of its own, 2.6 Å from the nearest part of the defect, and has 4 O at 2.04 to 2.11 Å and 1 Br at 2.57 Å.", "r²SCAN": 1.65, "HSE06": 1.71, "PBEsol": 1.54}, {"member": "C_O(+2)", "note": "The In is on or near a site of its own, 2.2 Å from the nearest part of the defect, and has 4 O at 2.05 to 2.21 Å and 1 C at 2.21 Å.", "r²SCAN": 0.87, "HSE06": 0.87, "PBEsol": 0.9}, {"member": "C_O(+4)", "note": "The In is on or near a site of its own, 2.3 Å from the nearest part of the defect, and has 4 O at 2.06 to 2.18 Å and 1 C at 2.28 Å. In the search for starts, the same atoms had a lower state as another defect, so this one is metastable.", "r²SCAN": 1.76, "HSE06": 1.82, "PBEsol": 1.68}, {"member": "Cl_O(+1)", "note": "The In is on or near a site of its own, 2.5 Å from the nearest part of the defect, and has 5 O at 2.07 to 2.20 Å and 1 Cl at 2.49 Å.", "r²SCAN": 0.71, "HSE06": 0.72, "PBEsol": 0.67}, {"member": "F_O(+1)", "note": "The In is on or near a site of its own, 2.3 Å from the nearest part of the defect, and has 5 O at 2.12 to 2.17 Å and 1 F at 2.29 Å.", "r²SCAN": 0.64, "HSE06": 0.66, "PBEsol": 0.61}, {"member": "N_O(-1)", "note": "The In is on or near a site of its own, 2.1 Å from the nearest part of the defect, and has 1 N at 2.14 Å and 5 O at 2.16 to 2.30 Å.", "r²SCAN": -0.72, "HSE06": -0.74, "PBEsol": -0.66}, {"member": "P_O(+1)", "note": "The In is on or near a site of its own, 2.3 Å from the nearest part of the defect, and has 4 O at 2.09 to 2.18 Å and 1 P at 2.34 Å.", "r²SCAN": 0.29, "HSE06": 0.3, "PBEsol": 0.3}, {"member": "S_O(+2)", "note": "The In is on or near a site of its own, 2.4 Å from the nearest part of the defect, and has 5 O at 2.07 to 2.66 Å and 1 S at 2.37 Å.", "r²SCAN": 1.02, "HSE06": 1.05, "PBEsol": 0.97}, {"member": "S_O(0)", "note": "The In is on or near a site of its own, 2.5 Å from the nearest part of the defect, and has 5 O at 2.10 to 2.29 Å and 1 S at 2.49 Å.", "r²SCAN": 0.11, "HSE06": 0.1, "PBEsol": 0.1}, {"member": "Se_O(+2)", "note": "The In is on or near a site of its own, 2.4 Å from the nearest part of the defect, and has 4 O at 2.06 to 2.14 Å and 1 Se at 2.45 Å.", "r²SCAN": 1.02, "HSE06": 1.05, "PBEsol": 0.97}, {"member": "Se_O(0)", "note": "The In is on or near a site of its own, 2.5 Å from the nearest part of the defect, and has 5 O at 2.08 to 2.24 Å and 1 Se at 2.49 Å.", "r²SCAN": 0.13, "HSE06": 0.12, "PBEsol": 0.14}, {"member": "Te_O(+2)", "note": "The In is on or near a site of its own, 2.6 Å from the nearest part of the defect, and has 4 O at 2.05 to 2.17 Å and 1 Te at 2.60 Å.", "r²SCAN": 1.01, "HSE06": 1.04, "PBEsol": 0.96}, {"member": "Te_O(0)", "note": "The In is on or near a site of its own, 2.5 Å from the nearest part of the defect, and has 5 O at 2.05 to 2.57 Å and 1 Te at 2.52 Å. With the hole the far atoms feel only part of the charge that they do of a hole in the perfect crystal (74% in PBEsol). So some charge may have fallen towards that hole, or another final state may lie close by, and this shift is less sure.", "r²SCAN": 0.16, "HSE06": 0.14, "PBEsol": 0.19}], "agreement": {"margin": 0.1, "all methods": {"on_each_member's_sign": {"agree": 14, "disagree": 0, "too_close_to_tell": 1}, "on_each_pair's_order": {"agree": 92, "disagree": 0, "too_close_to_tell": 13}}, "HSE06 against r²SCAN": {"on_each_member's_sign": {"agree": 14, "disagree": 0, "too_close_to_tell": 1}, "on_each_pair's_order": {"agree": 95, "disagree": 0, "too_close_to_tell": 10}, "mean_difference": 0.0133, "mean_absolute_difference_as_percent_of_the_mean_size": 2.9, "mean_absolute_difference_in_changes_between_members_as_percent_of_their_mean_size": 4.0}, "PBEsol against r²SCAN": {"on_each_member's_sign": {"agree": 14, "disagree": 0, "too_close_to_tell": 1}, "on_each_pair's_order": {"agree": 92, "disagree": 0, "too_close_to_tell": 13}, "mean_difference": -0.0213, "mean_absolute_difference_as_percent_of_the_mean_size": 5.4, "mean_absolute_difference_in_changes_between_members_as_percent_of_their_mean_size": 7.4}}}, {"quantity": "the O 1s shift of any O that is bonded to H, or else of the defect's own O, or else of the one whose bonds it changes most, or if our count of bonds finds none, of the one within 5.5 Å that has the largest initial-state shift, against its own site in the perfect crystal (or, if it's on none, the mean of the sites), in eV", "methods_and_checks": ["Each is a ΔSCF shift in VASP, with a whole core hole, on r²SCAN's structure in a cell of 160 sites, and is positive for a higher binding energy. A small v is a vacancy. This method missed its lab check: r²SCAN's shifts of hosts' atoms were a mean 56% off those measured for the same bonds at surfaces, at interfaces and in films, mostly too large at charged defects and too small at neutral ones, and its shifts of guests were 89% off. That of Si–H in silicon had the wrong sign, and no metal's line was checked."], "members": [{"member": "As_O(+1)", "note": "The O is on or near a site of its own, 1.9 Å from the nearest part of the defect, and has 1 As at 1.88 Å and 2 In at 2.20 to 2.21 Å.", "r²SCAN": 1.14, "HSE06": 1.15, "PBEsol": 1.07}, {"member": "Br_O(+1)", "note": "The O is on or near a site of its own, 4.4 Å from the nearest part of the defect, and has 4 In at 2.07 to 2.24 Å. It was chosen for its initial-state shift.", "r²SCAN": 0.68, "HSE06": 0.7, "PBEsol": 0.66}, {"member": "C_O(+2)", "note": "The O is on or near a site of its own, 1.3 Å from the nearest part of the defect, and has 1 C at 1.28 Å and 2 In at 2.34 to 2.39 Å. With the hole the lowest empty level lies only 0.20 eV in PBEsol above the highest filled one, at this k-point, and the far atoms feel only part of the charge that they do of a hole in the perfect crystal (72% in PBEsol). So some charge may have fallen towards that hole, or another final state may lie close by, and this shift is less sure.", "r²SCAN": 3.44, "HSE06": 3.48, "PBEsol": 3.31}, {"member": "C_O(+4)", "note": "The O is on or near a site of its own, 1.3 Å from the nearest part of the defect, and has 1 C at 1.29 Å and 2 In at 2.23 to 2.34 Å. In the search for starts, the same atoms had a lower state as another defect, so this one is metastable.", "r²SCAN": 4.38, "HSE06": 4.45, "PBEsol": 4.14}, {"member": "Cl_O(+1)", "note": "The O is on or near a site of its own, 4.3 Å from the nearest part of the defect, and has 4 In at 2.08 to 2.24 Å. It was chosen for its initial-state shift.", "r²SCAN": 0.63, "HSE06": 0.65, "PBEsol": 0.61}, {"member": "F_O(+1)", "note": "The O is on or near a site of its own, 2.8 Å from the nearest part of the defect, and has 4 In at 2.17 to 2.24 Å and 1 F at 2.76 Å. It was chosen for its initial-state shift.", "r²SCAN": 0.59, "HSE06": 0.61, "PBEsol": 0.57}, {"member": "N_O(-1)", "note": "The O is on or near a site of its own, 2.9 Å from the nearest part of the defect, and has 4 In at 2.14 to 2.30 Å. It was chosen for its initial-state shift.", "r²SCAN": -0.65, "HSE06": -0.67, "PBEsol": -0.61}, {"member": "P_O(+1)", "note": "The O is on or near a site of its own, 1.7 Å from the nearest part of the defect, and has 1 P at 1.70 Å and 2 In at 2.21 to 2.23 Å.", "r²SCAN": 1.53, "HSE06": 1.51, "PBEsol": 1.42}, {"member": "S_O(+2)", "note": "The O is on or near a site of its own, 1.7 Å from the nearest part of the defect, and has 1 S at 1.68 Å and 2 In at 2.27 to 2.29 Å.", "r²SCAN": 2.63, "HSE06": 2.7, "PBEsol": 2.4}, {"member": "S_O(0)", "note": "The O is on or near a site of its own, 4.3 Å from the nearest part of the defect, and has 4 In at 2.11 to 2.25 Å. It was chosen for its initial-state shift. Another O shifts the other way, by -0.23 eV in r²SCAN.", "r²SCAN": 0.26, "HSE06": 0.26, "PBEsol": 0.24}, {"member": "Se_O(+2)", "note": "The O is on or near a site of its own, 1.8 Å from the nearest part of the defect, and has 1 Se at 1.84 Å and 2 In at 2.26 Å.", "r²SCAN": 2.17, "HSE06": 2.26, "PBEsol": 1.97}, {"member": "Se_O(0)", "note": "The O is on or near a site of its own, 4.3 Å from the nearest part of the defect, and has 4 In at 2.09 to 2.25 Å. It was chosen for its initial-state shift. Another O shifts the other way, by -0.32 eV in r²SCAN.", "r²SCAN": 0.32, "HSE06": 0.33, "PBEsol": 0.31}, {"member": "Te_O(+2)", "note": "The O is on or near a site of its own, 2.0 Å from the nearest part of the defect, and has 1 Te at 1.97 Å and 3 In at 2.24 to 2.40 Å.", "r²SCAN": 1.82, "HSE06": 1.89, "PBEsol": 1.68}, {"member": "Te_O(0)", "note": "The O is on or near a site of its own, 2.7 Å from the nearest part of the defect, and has 4 In at 2.10 to 2.57 Å and 1 Te at 2.68 Å. Another O shifts the other way, by +0.40 eV in r²SCAN.", "r²SCAN": -0.62, "HSE06": -0.64, "PBEsol": -0.5}], "agreement": {"margin": 0.1, "all methods": {"on_each_member's_sign": {"agree": 14, "disagree": 0}, "on_each_pair's_order": {"agree": 86, "disagree": 0, "too_close_to_tell": 5}}, "HSE06 against r²SCAN": {"on_each_member's_sign": {"agree": 14, "disagree": 0}, "on_each_pair's_order": {"agree": 86, "disagree": 0, "too_close_to_tell": 5}, "mean_difference": 0.0257, "mean_absolute_difference_as_percent_of_the_mean_size": 2.3, "mean_absolute_difference_in_changes_between_members_as_percent_of_their_mean_size": 2.5}, "PBEsol against r²SCAN": {"on_each_member's_sign": {"agree": 14, "disagree": 0}, "on_each_pair's_order": {"agree": 86, "disagree": 0, "too_close_to_tell": 5}, "mean_difference": -0.075, "mean_absolute_difference_as_percent_of_the_mean_size": 6.6, "mean_absolute_difference_in_changes_between_members_as_percent_of_their_mean_size": 7.2}}}]}